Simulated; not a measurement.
{"series": "Adsorption of oxidants on a free monolayer of MoSe₂", "what_changes": "the oxidant", "about": "These values are gathered from the members' own records, and the series may have further members that aren't given here. A pair of members is compared in the methods that have both. The methods disagree on it if two put it in opposite orders, each by more than any stated margin, and it's otherwise too close to tell if one is within that margin. Signs are counted likewise. A percentage is null where the mean size is within the margin. Agreement between methods doesn't show that they're right.", "quantities": [{"quantity": "adsorption energy, in eV", "methods_and_checks": ["Plane-wave PAW DFT, with one adsorbate in a periodic slab's cell. A learned potential proposed the poses, r²SCAN+rVV10 relaxed the best, and the other functionals took its lowest structure, which they relaxed again on metals and left as it was elsewhere, so another form may be lower in them. Each value is for the lowest structure found in which the adsorbate stays whole, counted from the clean slab and the free adsorbate, and is negative for binding. A member that reacted in every start, or in effect in its lowest structure, is missing. Reactions weren't searched for and no barrier was calculated, so a member with no remark on a lower product may be only metastable too. Members can also differ in their cell, as each one's coverage shows, and unlike surfaces in their slab's thickness and in how fully they're ended."], "members": [{"member": "H2O", "note": "0.7 per nm²; no bond to the surface; its class is unchecked against measurements", "r²SCAN+rVV10": -0.15, "rev-vdW-DF2": -0.13, "RPBE-D3": -0.15, "HSE06-D3": -0.17, "ωB97M-V": -0.14}, {"member": "O2", "note": "0.7 per nm²; no bond to the surface; the search also met a lower product of a reaction, at -1.24 eV in r²SCAN+rVV10; its class is unchecked against measurements", "r²SCAN+rVV10": -0.11, "rev-vdW-DF2": -0.09, "RPBE-D3": -0.09, "HSE06-D3": -0.11, "ωB97M-V": -0.11}, {"member": "O3", "note": "0.7 per nm²; no bond to the surface; its class is unchecked against measurements; its own record has a doubt", "r²SCAN+rVV10": -0.33, "rev-vdW-DF2": -0.32, "RPBE-D3": -0.26, "HSE06-D3": -0.2}], "agreement": {"margin": 0.05, "all methods": {"on_each_member's_sign": {"agree": 3, "disagree": 0}, "on_each_pair's_order": {"agree": 1, "disagree": 0, "too_close_to_tell": 2}}, "rev-vdW-DF2 against r²SCAN+rVV10": {"on_each_member's_sign": {"agree": 3, "disagree": 0}, "on_each_pair's_order": {"agree": 2, "disagree": 0, "too_close_to_tell": 1}, "mean_difference": 0.0167, "mean_absolute_difference_as_percent_of_the_mean_size": 8.5, "mean_absolute_difference_in_changes_between_members_as_percent_of_their_mean_size": 4.5}, "RPBE-D3 against r²SCAN+rVV10": {"on_each_member's_sign": {"agree": 3, "disagree": 0}, "on_each_pair's_order": {"agree": 2, "disagree": 0, "too_close_to_tell": 1}, "mean_difference": 0.03, "mean_absolute_difference_as_percent_of_the_mean_size": 15.3, "mean_absolute_difference_in_changes_between_members_as_percent_of_their_mean_size": 31.8}, "HSE06-D3 against r²SCAN+rVV10": {"on_each_member's_sign": {"agree": 3, "disagree": 0}, "on_each_pair's_order": {"agree": 1, "disagree": 0, "too_close_to_tell": 2}, "mean_difference": 0.0367, "mean_absolute_difference_as_percent_of_the_mean_size": 25.4, "mean_absolute_difference_in_changes_between_members_as_percent_of_their_mean_size": 68.2}, "ωB97M-V against r²SCAN+rVV10": {"on_each_member's_sign": {"agree": 2, "disagree": 0}, "on_each_pair's_order": {"agree": 0, "disagree": 0, "too_close_to_tell": 1}, "mean_difference": 0.005, "mean_absolute_difference_as_percent_of_the_mean_size": 3.8, "mean_absolute_difference_in_changes_between_members_as_percent_of_their_mean_size": null}}}]}